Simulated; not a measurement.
{"formula": "MnRh4Al3", "space_group": "I4/mmm", "property": "Bader charges", "method": {"name": "r²SCAN, with Bader's analysis of the density", "program": "our DFT code", "known_error": "In our tests on over 100 crystals, our DFT code's and VASP's mean charges of an element differed by 0.01 e in the median, and by about 0.3 e at most, in perchlorates, where our DFT code's match a calculation with all the electrons."}, "notes": ["Sites are numbered by element in the order of the structure's list, and are given only where an element's atoms differ by 0.05 e or more.", "A Bader charge is not an oxidation state: in a salt it's usually smaller, and in an alloy it also counts how the atoms share the space.", "Our own script averages the atoms' charges, and gives any maximum of the density on a bond between two like atoms of a non-metal or metalloid to those atoms.", "Electrons between the atoms, as in an electride, count as an atom's unless the density has a maximum there.", "The remaining notes are on the crystal's structure and ground state.", "r²SCAN can give a metal moments that are too large, or that the real one lacks, and can choose the wrong order."], "values": {"mean_charges_e": {"Mn": 0.85, "Rh": -1.73, "Al": 2.03}, "charges_of_unlike_sites_e": {"Al1": 1.95, "Al2": 2.07}, "mean_basin_volumes_Å3": {"Mn": 9.9, "Rh": 20.3, "Al": 5.3}}, "structure": {"cell": {"a": 4.226, "c": 12.001}, "sites": [["Mn", "2a", 0, 0, 0], ["Rh", "8g", 0, 0.5, 0.1276], ["Al", "2b", 0, 0, 0.5], ["Al", "4e", 0, 0, 0.2489]], "relaxed_in": "r²SCAN", "starting_structure": "a guess, made by putting other elements into another crystal's structure, and relaxing or resizing it with learned potentials"}, "ground_state": {"method": "r²SCAN", "program": "our DFT code", "energy_above_hull_meV_per_atom": 0, "magnetic_order": "ferromagnetic"}, "run_times": {"this_property": ["Our DFT code, r²SCAN single point with Bader charges (8 atoms, 784 k-points, spin-polarised): 47 s on 4 vCPUs (AMD EPYC)."]}}